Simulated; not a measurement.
{"reaction": "Pt(acac)2 + SiH2I2 → Pt(acac)I + SiH2IOC(CH3)(CHC(CH3)(O))", "what": "Exchange of ligands in the gas: acac on Pt changes places with I on the Si of SiH2I2.", "abbreviations": {"acac": "acetylacetonate, C5H7O2"}, "about": "One reaction of two uncharged molecules in the gas. The first is a precursor for atomic layer or chemical vapour deposition, a fragment of one or the product of its earlier exchanges, and the other a co-reactant, etchant, by-product or radical that it may meet. Such reactions run where doses overlap, and are only analogues of those on a surface. The reaction was listed by rule, so the same pair may react faster in another way, and its molecules may never have been made. Each is taken as a monomer, though some, such as BH3 and many of Al's, dimerise. Formulas show which atoms are joined, and no multiple bonds.", "method": {"program": "PySCF 2.15.1, in Gaussian basis sets with density fitting. Elements beyond Kr have scalar-relativistic core potentials, and lighter ones no relativity.", "search": "The learned potential OrbMol-v2 searched each molecule's shapes, conformers and spins. It sought the path from random guesses with the bonds half made, and by drawing the free molecules together, and followed each saddle down on both sides. Isomers of one complex are taken to interconvert freely.", "structures": "The lowest few forms of each molecule and the lowest path's saddles were relaxed in ωB97X-D3(BJ), in def2-TZVP with def2-SVP on C and H. So were that path's intermediates, and the reactants' complex and the deepest one where the potential binds them by over 34 kJ/mol, in one whole spin. That functional also gave the harmonic vibrations (by finite differences), the dipoles, the Mayer bond orders and the Hirshfeld charges, whose free atoms are spherical, spin-restricted Hartree–Fock ones.", "energies": "Single points on those structures in def2-TZVPD, with no counterpoise correction. ωB97M-V is the main method, and each molecule has the spin that is lowest in it. Open shells are unrestricted, and so is a singlet saddle, pair's complex or molecule with a partly filled d shell, where ωB97X-D3(BJ) finds that lower. Those states were tested for stability only in that functional, from which the others start. The d⁰ molecules of Cr, Ru and Os were tested too, unless a doubt says otherwise, but are taken as open shells only where all four functionals prefer that by 8 kJ/mol or more, since exact exchange favours it. Other singlet molecules are restricted and untested. r²SCAN has no exact exchange, and usually puts barriers too low. Spin–orbit coupling is left out, but for the levels of free O, OH and halogen atoms, which are from separate first-order PBE0 runs in our DFT code.", "thermal_terms": "Ideal gases at 1 bar, of rigid rotors with unscaled harmonic vibrations, each in one conformer. The entropy of modes under about 100 cm⁻¹ is damped by Grimme's formula. All the methods share these terms.", "rates": "Transition-state theory from the free reactants over each saddle, with Eckart's tunnelling. That is in series with their meeting, as hard spheres 5 Å across, and with the products' parting, by detailed balance with such a meeting (or for a single product, with its falling apart at kT/h). They're forward rates, in the limit of high pressure, with any complex in a steady state. An error of 10 kJ/mol changes one eightfold at 300 °C. The shared entropies' error can be tenfold too, and isn't in the spread."}, "known_errors": ["Against measurements on small molecules, ωB97M-V missed three of our five marks. Its reaction enthalpies are off by 7 kJ/mol on average (8%) in 27 cases with no transition metal, which passed, and by 20 (24%) in 14 with one, which missed. Its 16 rates of abstraction are off threefold on average, which passed. Its 12 other rates are off twentyfold, and their changes between like cases by 106%, which missed. The worst are its only two of transition metals: Ti(NMe2)4 with NH3 is ten million times too slow, for no known reason, and Fe(CO)4 with H2, which changes spin, 20,000 times too fast. Its 20 activation energies are off by 7 kJ/mol (42%), which missed. In that order CCSD(T), which lacks that Ti case, is off by 6%, 16%, elevenfold, eightfold and 21%. Four more cases have no calculated rate. Nearly all the rates are of silanes and germanes, and none is of Mo, W, Ru, Rh or Ir, nor of an exchange between centres, a silylation, an addition to an oxo or a transfer of O.", "In 47 random cases with a rate, most of them small, a separate search from other random starts gave one over ten times higher in 1 (2%), by 300,000 times, and over ten times lower in 2.", "DFT refines only the potential's lowest saddle for a stage, unless that fails. "], "molecules": {"Pt(acac)2": {"spin": "singlet", "reacting_bonds": ["Pt–O 1.99 Å, order 0.60; summed over that group's 2 donor atoms, 1.21"], "charges_e": ["Pt +0.34"], "dipole_D": 0.0, "symmetry_number": 4}, "SiH2I2": {"spin": "singlet", "reacting_bonds": ["Si–I 2.41 Å, order 1.18"], "charges_e": ["Si +0.24"], "dipole_D": 0.84, "symmetry_number": 2}, "Pt(acac)I": {"spin": "singlet", "reacting_bonds": ["Pt–I 2.49 Å, order 1.05"], "charges_e": ["Pt +0.19"], "dipole_D": 4.92, "symmetry_number": 1}, "SiH2IOC(CH3)(CHC(CH3)(O))": {"spin": "singlet", "reacting_bonds": ["Si–O 1.72 Å, order 0.88; summed over that group's 2 donor atoms, 1.44"], "charges_e": ["Si +0.33"], "dipole_D": 8.19, "symmetry_number": 1}}, "reaction_enthalpy_at_298_K_kJ_mol": {"ωB97M-V": 68.1, "PBE0-D3(BJ)": 81.4, "r²SCAN-D4": 98.0, "range": "29.9 kJ/mol, 36% of their mean size", "signs": "agree"}, "of_which_zero_point_kJ_mol": -4.5, "reaction_entropy_at_298_K_J_mol_K": 52.5, "ωB97M-V_reaction_free_energy_at_1_bar_kJ_mol": {"100 °C": 48.6, "200 °C": 43.4, "300 °C": 38.2, "400 °C": 33.0}, "paths": [{"whole_spin": "singlet", "tries": 212, "path": "The lowest found. A lower one may exist.", "stages": [{"saddle_between": "the reactants' complex and the products' complex, by descents in DFT", "imaginary_mode_cm-1": "118i", "enthalpy_over_the_free_reactants_at_298_K_kJ_mol": {"ωB97M-V": 106.5, "PBE0-D3(BJ)": 109.9, "r²SCAN-D4": 114.6, "range": "8.1 kJ/mol, 7% of their mean size", "signs": "agree"}, "of_which_zero_point_kJ_mol": -2.8, "entropy_at_298_K_J_mol_K": -164.5, "parting": ["Pt–O 2.00 Å, order 0.58; summed over that group's 2 donor atoms, 0.75", "Si–I 2.43 Å, order 1.09"], "forming": ["Pt–I 2.78 Å, order 0.34", "Si–O 3.10 Å, order 0.03"], "charge_on_the_first_reactants_atoms_e": -0.11, "structure_Å": "Pt 0.00 0.00 0.00; C 3.24 2.66 0.62; H 4.31 2.54 0.84; H 2.80 3.37 1.33; H 3.11 3.08 -0.39; C 2.49 1.35 0.71; O 1.23 1.50 0.49; C 3.18 0.18 1.02; H 4.27 0.28 1.09; C 2.64 -1.10 1.35; C 3.60 -2.20 1.74; H 3.28 -3.14 1.29; H 3.55 -2.32 2.83; H 4.64 -1.98 1.46; O 1.42 -1.37 1.41; C -0.13 0.79 -4.20; H 0.96 0.79 -4.38; H -0.64 0.29 -5.03; H -0.45 1.84 -4.15; C -0.40 0.12 -2.88; O 0.17 0.68 -1.89; C -1.24 -1.01 -2.83; H -1.65 -1.36 -3.77; C -1.59 -1.73 -1.68; C -2.50 -2.93 -1.80; H -2.81 -3.12 -2.84; H -1.97 -3.82 -1.42; H -3.39 -2.78 -1.17; O -1.23 -1.49 -0.48; I -1.36 0.09 2.42; Si 0.50 0.08 3.99; H 1.70 0.62 3.32; H 0.07 0.93 5.11; I 0.90 -2.12 4.87"}], "lowest_complexes_found": [{"what": "the products' complex", "enthalpy_over_the_free_reactants_at_298_K_kJ_mol": {"ωB97M-V": -155.3, "PW6B95-D3(BJ)": -149.9, "PBE0-D3(BJ)": -149.3, "r²SCAN-D4": -131.1, "range": "24.2 kJ/mol, 17% of their mean size", "signs": "agree"}, "entropy_at_298_K_J_mol_K": -186.6, "parting": ["Pt–O 3.12 Å, order 0.00", "Si–I 3.85 Å, order 0.04"], "forming": ["Pt–I 2.58 Å, order 0.79", "Si–O 1.72 Å, order 0.92; summed over that group's 2 donor atoms, 1.84"], "other_bonds_between_the_two": ["Pt–I 2.61 Å, order 0.61", "Pt–Si 2.25 Å, order 0.90", "Pt–H 1.65 Å, order 0.56"], "charge_on_the_first_reactants_atoms_e": 0.08}]}], "rates": {"°C": [100, 200, 300, 400], "log10_rate_constant_cm3_per_molecule_and_s": {"ωB97M-V": [-30.1, -27.0, -24.9, -23.4], "PBE0-D3(BJ)": [-30.6, -27.3, -25.2, -23.7], "r²SCAN-D4": [-31.2, -27.8, -25.6, -24.0], "range": [1.1, 0.8, 0.7, 0.6]}, "ωB97M-V_log10_chance_per_collision": [-20.3, -17.2, -15.2, -13.8], "ωB97M-V_limited_at_300_°C_by": "a saddle", "ωB97M-V_tunnelling_factor_at_the_highest_saddle": [1.0, 1.0, 1.0, 1.0]}, "doubts": ["Some of these results are doubtful; see the notes after them."], "notes_on_the_results": {"doubts": ["Pt(acac)I didn't converge in PW6B95-D3(BJ).", "The singlet saddle didn't converge in PW6B95-D3(BJ).", "DFT didn't confirm the potential's lowest saddle for a stage of the singlet path, so the one given is from its next, which was up to 39 kJ/mol higher.", "At 100 °C and 1 bar a complex's free energy in ωB97M-V is 85 kJ/mol under both the free reactants' and the products'. So once collisions have cooled it the pair can be held there, and the products may come far more slowly than this rate, which counts only free reactants."]}, "run_times": ["search over shapes, conformers and spins, with the learned potential OrbMol-v2 (29 atoms): 145 s on 16 vCPUs (AMD EPYC).", "ωB97X-D3(BJ) relaxations and vibrations, and single points in four functionals, in PySCF (29 atoms): 3,255 s on 16 vCPUs (AMD EPYC).", "search over shapes, conformers and spins, with the learned potential OrbMol-v2, 3 runs (5 to 18 atoms): 13 to 78 s each on 4 vCPUs (AMD EPYC, Intel Xeon).", "ωB97X-D3(BJ) relaxations and vibrations, and single points in four functionals, in PySCF (5 atoms): 118 s on 4 vCPUs (AMD EPYC).", "ωB97X-D3(BJ) relaxations and vibrations, and single points in four functionals, in PySCF, 2 runs (16 to 18 atoms): 1,119 to 6,190 s each on 8 vCPUs (AMD EPYC, Intel Xeon).", "search for a reaction's path, with the learned potential OrbMol-v2, 2 runs (34 atoms): 1,891 to 2,579 s each on 16 vCPUs (AMD EPYC).", "ωB97X-D3(BJ) saddle search and vibrations, and single points in four functionals, in PySCF (34 atoms): 59,452 s on 32 vCPUs (AMD EPYC).", "ωB97X-D3(BJ) relaxation of a complex, its vibrations, and single points in four functionals, in PySCF (34 atoms): 13,512 s on 32 vCPUs (AMD EPYC)."]}